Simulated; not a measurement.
{"film": "amorphous In–Ga oxide (In:Ga = 1:1)", "defect": "an oxygen vacancy", "series": "Oxygen vacancies in amorphous In–Ga oxide (In:Ga = 1:1), from site to site", "method": "Plane-wave PAW DFT in our DFT code, at the one k-point (¼, ¼, ¼) and at the film's own fixed lattice. r²SCAN found the structures, with the middle of a smooth cutoff at 330 eV in the searches and then at 540 eV. HSE06, DD-PBE0 and HISS are single points at those structures, at 510 eV. DD-PBE0 has 1/ε∞ = 0.275 of exact exchange, by the film's calculated ε∞, and HISS is a double range-separated hybrid. An even number of electrons was relaxed without spin, and then tested for a lower magnetic state in r²SCAN, but in the hybrids only at saddles with a narrow gap. \"HSE06, relaxed\" is no single point, but has each structure converged again in HSE06. At each charge DFT relaxed starting structures about the site, and for a full shell that stayed there a learned potential proposed more. The lowest form at the site was taken, which needn't be the lowest in the cell. Where hops were searched, it then settled, step by step, into any lower minimum that it reaches with its electrons kept, either over less than 0.2 eV or, if that minimum is no hop away, by a way no higher than its lowest hop. Values are for the settled form unless they say otherwise. A vacancy lies at that O site of the perfect film which is left over when all O are matched to those by the least movement, so it can move while trapped electrons stay on some of the same metals. An ionised one often settles at another site, and its main level then includes that move. Annealing, which wasn't done, would let an ionised one find lower sites and the glass close up further about it, and so raise its levels. A hop moves an O or H by over 1.5 Å to another site, or changes what an H is bonded to. It keeps any trapped electrons at every minimum and saddle on its way, and in r²SCAN has a barrier back of at least 0.15 eV. Its barrier is r²SCAN's highest saddle over the start, with no zero-point energy or correction for images. Where it has several, those within 0.1 eV of that one were tested too, and some lower ones, as where its prefactor is large. Its rate adds the waiting time over any of them that lengthens the wait by a quarter or more in some method. An untested one may still be the slowest. A rate is along that one way, and counts no time in any minimum but the start. A hop's end may fall further. A single hop may be undone, so these aren't the activation energies of diffusion. Climbing-image nudged elastic bands (NEBs) ran towards the likeliest neighbouring minima. A saddle was sought at each hump, and any that converged was relaxed down both sides, until saddles, or NEBs with no hump, joined the two ends, or a few rounds had run. The lowest hops found are given, with each sort of end in turn. Rates are from harmonic transition-state theory with quantum modes and no thermal expansion, times Skodje and Truhlar's tunnelling factor for a parabolic barrier. A prefactor is one saddle's rate divided by exp(−barrier/kT), so it includes the zero-point energy, which the barrier leaves out. Every method's rate has r²SCAN's prefactor, in which any other mode within 15 cm⁻¹ of zero counts as 15. The modes are the whole cell's, at the lower cutoff. Structures and charges are r²SCAN's. In, Ga and Zn count as bonded to O within 2.65, 2.35 and 2.5 Å, and to H within 2.45, 2.2 and 2.25. A bond to O is broken or made if it passes that by 0.15 Å on both sides. Coordinates are in Å from the O, the vacant site, the H or the middle of two H.", "film's_making": "The film is modelled by 8 cubic, periodic and stoichiometric cells of 180 atoms, with no surface and no hydrogen of their own. A learned potential cooled each from a melt, at 10 K/ps from 1,900 to 700 K, at no pressure. r²SCAN relaxed the cells to zero pressure, though a cube keeps a shear stress of about 1 GPa, and aged them: it put a vacancy (neutral, and +2) or a proton at each O, or a hydride beside each metal atom, relaxed, undid that and relaxed again, and kept any form that was over 0.04 eV lower with no O–O or metal–metal bond. A wider search can still find lower ones. A sputtered or ALD film isn't made so, and its structure may differ.", "known_errors": "At 34 sites r²SCAN's search was repeated with twice the effort and another seed. Of their 50 lowest barriers, 37 stayed within 0.05 eV. The rest moved by a median of 24%, and three several-fold, mostly as the defect began in another form. At the full cutoff and with opposite finite differences, 12 hops' r²SCAN prefactors moved by 0.08 of a decade (root mean square; 20%), but the harmonic approximation itself wasn't tested. Converged again in cells eight times as large, in r²SCAN at the lower cutoff, 61 barriers moved by 0.10 eV (root mean square; 12% of their mean), and most where the defect rearranges the film widely. Nine more had saddles whose filled level lay over r²SCAN's conduction edge or within 0.3 eV of it, and at least four of those ionised. Even with their electrons kept at the defect, the nine fell by 25% on average (17% in HSE06 at those structures), and two by over 75%. At the same structures, 31 r²SCAN barriers differed in VASP by 0.05 eV (root mean square; 6%). Against the RPA at the same structures, 36 barriers of defects with H were on average 12% lower in r²SCAN, and 7 to 8% in HSE06 and DD-PBE0, while HISS's scattered by 12%. For 24 of bare vacancies, the root mean square difference was 5% in HSE06 and DD-PBE0, 10% in r²SCAN and 14% in HISS. ", "lab_check": "We found no measured barrier or rate that is known to be this defect's, so these values are unchecked. Models of films' anneals and transistors' drift that were built on like calculations have missed their tests against measurements.", "cell": {"atoms": "In36 Ga36 O108", "side_Å": 13.23, "film's_density_g/cm³": 6.02}, "site": "cell 6, site 109 (InGa2), an O that was chosen at random, apart from its cell's others", "charges": [{"charge": "+2", "start": {"vacant_O_site_in_the_perfect_film": {"its_metals_(and_how_many_O_each_has)": "Ga at 1.83 Å (4 O), Ga at 1.85 Å (4 O), In at 2.21 Å (6 O)", "Bader_charge_e": -1.3, "electron's_potential_energy_over_the_mean_at_O_eV": -0.13}}, "search": "19 relaxations at neighbouring places, 63 NEBs and 75 saddles", "hops": [{"hop": "the vacancy moves", "saddles_on_the_way": 1, "film's_change": {"furthest_move": "O by 1.66 Å", "move_over_0.5_Å": "4 O and 2 Ga", "bonds_broken": "4 In–O and 2 Ga–O", "bonds_made": "4 In–O and 2 Ga–O"}, "saddle": {"its_unstable_mode_moves_most": "O", "moving_O's_metals": "Ga at 2.17 Å (5 O), In at 2.19 Å (5 O), Ga at 2.20 Å (5 O), In at 2.30 Å (6 O)", "atoms_within_3.5_Å_of_the_moving_O_xyz": "O 0.00 0.00 0.00; Ga -0.91 0.70 -1.84; In 0.48 -2.00 -0.76; Ga -0.78 0.23 2.04; In 1.90 1.25 0.30; O 0.36 1.95 1.63; O -0.70 -1.15 -2.29; O 2.44 -1.22 -0.10; O -2.20 1.14 1.26; O -0.65 2.54 -1.10; Ga -1.19 2.57 0.69; O -1.43 -1.41 2.60; O 2.73 1.08 -1.53; O -2.76 0.84 -1.83", "imaginary_wavenumber_cm⁻¹": 100}, "end": {"metals_about_the_emptied_site": "In2Ga"}, "end_over_the_start_eV": {"r²SCAN": -0.21, "HSE06": -0.27, "DD-PBE0": -0.27, "HISS": -0.29, "HSE06, relaxed": -0.27}, "barrier_eV": {"r²SCAN": 0.42, "HSE06": 0.49, "DD-PBE0": 0.52, "HISS": 0.66, "HSE06, relaxed": 0.49}, "barrier's_range_across_methods": {"eV": 0.24, "percent_of_their_mean": 46}, "repeats": [{"method": "Exact exchange with RPA correlation in our DFT code, on r²SCAN's orbitals, with a screening cutoff of 200 eV and at the same k-point and structures. The program warns of so coarse a mesh, but in one InGaZnO₄ cell a 2×2×2 one moved a level and two barriers by under 0.01 eV (about 1% of a barrier).", "barrier_eV": 0.46}], "zero-point_change_eV": -0.08, "rates": {"100 °C": {"prefactor_THz": 470.0, "log10_of_the_rate_per_second": {"r²SCAN": 9.0, "HSE06": 8.0, "DD-PBE0": 7.6, "HISS": 5.8, "HSE06, relaxed": 8.1}, "range_in_decades": 3.2}, "250 °C": {"prefactor_THz": 350.0, "log10_of_the_rate_per_second": {"r²SCAN": 10.5, "HSE06": 9.8, "DD-PBE0": 9.5, "HISS": 8.2, "HSE06, relaxed": 9.9}, "range_in_decades": 2.3}, "400 °C": {"prefactor_THz": 310.0, "log10_of_the_rate_per_second": {"r²SCAN": 11.3, "HSE06": 10.8, "DD-PBE0": 10.6, "HISS": 9.5, "HSE06, relaxed": 10.8}, "range_in_decades": 1.8}}}, {"hop": "the vacancy moves", "saddles_on_the_way": 2, "at_the_highest": "a rearrangement on the way", "film's_change": {"furthest_move": "O by 1.57 Å", "move_over_0.5_Å": "7 O and 2 In", "bonds_broken": "6 In–O and 2 Ga–O", "bonds_made": "7 In–O and 2 Ga–O"}, "saddle": {"its_unstable_mode_moves_most": "In", "moving_O's_metals": "Ga at 1.81 Å (4 O), Ga at 1.83 Å (4 O)", "atoms_within_3.5_Å_of_the_moving_O_xyz": "O 0.00 0.00 0.00; Ga 1.05 -1.47 0.00; Ga 0.49 1.43 -1.03; O -1.32 1.89 -1.27; In -2.41 0.08 -1.52; O 1.40 2.52 0.41; O 2.60 -0.90 0.97; O 1.21 -2.07 -1.78; O 0.32 -2.87 0.93; O -1.00 -0.46 -2.86; O 1.81 0.93 -2.29; In 2.56 1.10 1.70; O -1.70 0.17 3.02", "imaginary_wavenumber_cm⁻¹": 59}, "end": {"metals_about_the_emptied_site": "In2Ga"}, "end_over_the_start_eV": {"r²SCAN": 0.03, "HSE06": 0.02, "DD-PBE0": 0.02, "HISS": 0.03, "HSE06, relaxed": 0.01}, "barrier_eV": {"r²SCAN": 0.43, "HSE06": 0.43, "DD-PBE0": 0.44, "HISS": 0.46, "HSE06, relaxed": 0.43}, "barrier's_range_across_methods": {"eV": 0.03, "percent_of_their_mean": 6}, "zero-point_change_eV": -0.02, "rates": {"100 °C": {"prefactor_THz": 21.0, "log10_of_the_rate_per_second": {"r²SCAN": 7.5, "HSE06": 7.4, "DD-PBE0": 7.4, "HISS": 7.1, "HSE06, relaxed": 7.5}, "range_in_decades": 0.4}, "250 °C": {"prefactor_THz": 21.0, "log10_of_the_rate_per_second": {"r²SCAN": 9.2, "HSE06": 9.1, "DD-PBE0": 9.1, "HISS": 8.9, "HSE06, relaxed": 9.2}, "range_in_decades": 0.3}, "400 °C": {"prefactor_THz": 21.0, "log10_of_the_rate_per_second": {"r²SCAN": 10.1, "HSE06": 10.1, "DD-PBE0": 10.1, "HISS": 9.9, "HSE06, relaxed": 10.1}, "range_in_decades": 0.2}}}, {"hop": "the vacancy moves", "saddles_on_the_way": 2, "film's_change": {"furthest_move": "O by 2.02 Å", "move_over_0.5_Å": "15 O, 5 In and 3 Ga", "bonds_broken": "9 In–O and 3 Ga–O", "bonds_made": "9 In–O and 4 Ga–O"}, "saddle": {"its_unstable_mode_moves_most": "O", "moving_O's_metals": "Ga at 1.76 Å (4 O), In at 2.05 Å (6 O)", "atoms_within_3.5_Å_of_the_moving_O_xyz": "O 0.00 0.00 0.00; Ga 1.04 -0.98 1.02; In -1.39 -0.84 -1.25; O -1.74 1.40 -1.16; In -0.37 2.84 -0.61; O 2.28 -0.03 2.02; O 1.98 -2.41 0.18; O 1.16 2.29 -1.85; O -0.06 -0.30 -3.23; Ga 1.49 0.67 -2.80; O -0.41 -2.61 -1.90; O 0.62 -2.06 2.47; O -1.45 2.87 1.32", "imaginary_wavenumber_cm⁻¹": 63}, "end": {"metals_about_the_emptied_site": "In2Ga2"}, "end_over_the_start_eV": {"r²SCAN": 0.04, "HSE06": -0.09, "DD-PBE0": -0.09, "HISS": -0.12, "HSE06, relaxed": -0.1}, "barrier_eV": {"r²SCAN": 0.88, "HSE06": 0.74, "DD-PBE0": 0.71, "HISS": 0.6, "HSE06, relaxed": 0.73}, "barrier's_range_across_methods": {"eV": 0.28, "percent_of_their_mean": 39}, "zero-point_change_eV": 0.04, "rates": {"100 °C": {"prefactor_THz": 1.8, "log10_of_the_rate_per_second": {"r²SCAN": 0.3, "HSE06": 2.2, "DD-PBE0": 2.6, "HISS": 4.1, "HSE06, relaxed": 2.4}, "range_in_decades": 3.8}, "250 °C": {"prefactor_THz": 2.5, "log10_of_the_rate_per_second": {"r²SCAN": 3.9, "HSE06": 5.3, "DD-PBE0": 5.5, "HISS": 6.6, "HSE06, relaxed": 5.4}, "range_in_decades": 2.7}, "400 °C": {"prefactor_THz": 2.9, "log10_of_the_rate_per_second": {"r²SCAN": 5.8, "HSE06": 6.9, "DD-PBE0": 7.1, "HISS": 8.0, "HSE06, relaxed": 7.0}, "range_in_decades": 2.1}}}]}, {"charge": "0", "start": {"vacant_O_site_in_the_perfect_film": {"its_metals_(and_how_many_O_each_has)": "Ga at 1.83 Å (4 O), Ga at 1.85 Å (4 O), In at 2.21 Å (6 O)", "Bader_charge_e": -1.3, "electron's_potential_energy_over_the_mean_at_O_eV": -0.13}, "trapped_electrons": {"of_the_highest_filled_level": "Ga with 3 O has 20% (and gains 0.62 e), Ga with 3 O has 18% (and gains 0.57 e)", "closest_of_those_metals": "Ga–Ga at 2.55 Å, against 3.36 in the perfect film"}}, "search": "13 relaxations at neighbouring places, 23 NEBs and 24 saddles", "ionising": "It can give electrons to the conduction band. In r²SCAN the lowest such way found has its top 0.83 eV over the start. That is only an upper bound, and has no rate, since the band lies well over its true edge at this k-point. That way is lower than any hop that was found at this charge, so in r²SCAN it would probably ionise first.", "hops": [{"hop": "the vacancy moves", "saddles_on_the_way": 2, "film's_change": {"furthest_move": "O by 2.61 Å", "move_over_0.5_Å": "2 O, 1 In and 2 Ga", "bonds_broken": "3 In–O", "bonds_made": "2 In–O and 2 Ga–O"}, "saddle": {"its_unstable_mode_moves_most": "O", "moving_O's_metals": "Ga at 1.84 Å (4 O), In at 1.99 Å (5 O)", "atoms_within_3.5_Å_of_the_moving_O_xyz": "O 0.00 0.00 0.00; Ga 0.55 1.74 0.20; In -1.47 -1.28 -0.43; O -1.07 2.52 -0.73; O -0.24 -2.00 -2.08; Ga 2.88 0.53 -0.12; O 0.13 2.22 1.98; In 1.29 -0.34 -2.73; In -1.21 0.86 2.91; O -3.25 0.45 -0.55; O 0.15 -0.57 3.30; O 3.14 -1.20 0.70; O 1.11 1.88 -2.68", "imaginary_wavenumber_cm⁻¹": 152}, "end": {"trapped_electrons": {"of_the_highest_filled_level": "In with 3 O has 25% (and gains 0.70 e), In with 4 O has 15% (and gains 0.44 e)", "closest_of_those_metals": "In–In at 3.05 Å, against 3.88 in the perfect film"}, "metals_about_the_emptied_site": "In2Ga"}, "end_over_the_start_eV": {"r²SCAN": -0.67, "HSE06": -0.87, "DD-PBE0": -0.91, "HISS": -1.08, "HSE06, relaxed": -0.88}, "barrier_eV": {"r²SCAN": 0.86, "HSE06": 0.97, "DD-PBE0": 1.02, "HISS": 1.2, "HSE06, relaxed": 0.97}, "barrier's_range_across_methods": {"eV": 0.34, "percent_of_their_mean": 33}, "repeats": [{"method": "Exact exchange with RPA correlation in our DFT code, on r²SCAN's orbitals, with a screening cutoff of 200 eV and at the same k-point and structures. The program warns of so coarse a mesh, but in one InGaZnO₄ cell a 2×2×2 one moved a level and two barriers by under 0.01 eV (about 1% of a barrier).", "barrier_eV": 1.0}], "zero-point_change_eV": -0.05, "other_saddles_that_slow_it": [{"over_r²SCAN's_highest_eV": {"r²SCAN": -0.13, "HSE06": 0.06, "DD-PBE0": 0.18, "HISS": 0.36}, "imaginary_wavenumber_cm⁻¹": 114, "zero-point_change_eV": -0.09, "prefactor_THz": {"100 °C": 390.0, "250 °C": 290.0, "400 °C": 250.0}}], "rates": {"100 °C": {"prefactor_THz": 30.0, "log10_of_the_rate_per_second": {"DD-PBE0": -1.5}}, "250 °C": {"prefactor_THz": 25.0, "log10_of_the_rate_per_second": {"DD-PBE0": 2.9}}, "400 °C": {"prefactor_THz": 23.0, "log10_of_the_rate_per_second": {"DD-PBE0": 5.3}}}, "notes": ["Its rates count the other saddle given too, while the barrier and the prefactor beside them are those of r²SCAN's highest alone. A height over it is from single points at both saddles, as the search left them, with spin tested only at a narrow gap.", "It has no rate in r²SCAN, HSE06, HISS and relaxed HSE06, where at another of its saddles the highest filled level lies over the conduction edge or within 0.3 eV of it."]}], "notes": ["Its first way out only rearranged the O about it, while its electrons stayed on the same two metals. The search went on past such minima, and counted them as its own site."]}], "note_on_the_runs": "A run of rough relaxations has up to four, with the time of all and the steps of the longest.", "run_times": ["rough r²SCAN relaxations of a search, in our DFT code, 10 runs (179 atoms): 63 to 496 s each on 8 vCPUs (AMD EPYC).", "rough r²SCAN bands, with their saddles and descents, in our DFT code, 84 runs (179 atoms): 95 to 2,198 s each on 8 vCPUs (AMD EPYC, Intel Xeon).", "r²SCAN saddle search and single point, in our DFT code, 5 runs (179 atoms): 227 to 393 s each on 8 vCPUs (AMD EPYC, Intel Xeon).", "single points in HSE06, DD-PBE0, HISS, with the search for lower states, in our DFT code, 7 runs (179 atoms): 37 to 94 s each on one H200.", "HSE06 saddle search and single point, in our DFT code, 4 runs (179 atoms): 28 to 34 s each on one H200.", "r²SCAN relaxation and single point, in our DFT code, 4 runs (179 atoms): 173 to 437 s each on 8 vCPUs (AMD EPYC, Intel Xeon).", "HSE06 relaxation and single point, in our DFT code, 3 runs (179 atoms): 20 to 26 s each on one H200.", "the whole cell's rough r²SCAN force constants, by finite differences, in our DFT code, 6 runs (179 atoms): 182 to 207 s each on one H200.", "single point with r²SCAN, then the RPA, in our DFT code, 4 runs (179 atoms): 96 to 102 s each on one H200.", "rough r²SCAN bands, with their saddles and descents, in our DFT code, 2 runs (179 atoms): 27 to 67 s each on one H100.", "single points in HSE06, DD-PBE0, HISS, with the search for lower states, in our DFT code (179 atoms): 41 s on one H100.", "HSE06 relaxation and single point, in our DFT code (179 atoms): 33 s on one H100.", "the whole cell's rough r²SCAN force constants, by finite differences, in our DFT code, 2 runs (179 atoms): 273 to 301 s each on one H100.", "single points in r²SCAN, HSE06, DD-PBE0, HISS, with the search for lower states, in our DFT code, 6 runs (179 atoms): 42 to 282 s each on one H100."]}